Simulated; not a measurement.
{"property": "segregation of a dopant, solute or vacancy to a planar fault", "host": "Al3Sc", "host_structure": "L1₂", "fault": "coherent twin boundary on (1 1 1)", "guest": "Al on a site of Sc", "series": ["Guests on sites of Sc at the coherent twin boundary on (1 1 1) in L1₂ Al3Sc"], "definition": "A segregation energy is that of the cell with the guest at a site, less that with it at the reference, 7.1 Å from the fault's middle. A negative one means that the fault binds the guest. The crystal is mirrored across the boundary.", "method": "r²SCAN in VASP 6.6.1, with plane waves and PAW, in a fixed periodic cell of 168 sites, in which the faults lie 16 Å apart and the guest 10.0 Å from its images. The learned potential PET-MAD, which knows no charge, relaxed 12 starts, with the guest or its neighbours pushed off each site. r²SCAN relaxed every atom, from each ideal site, with no shake to break a start's symmetry. It took the PAW files Sc_sv and Al, and our own optimiser moved the atoms. Any Bader charges are critic2's, on VASP's grid, and any moments are within the PAW spheres. The plane waves had a cutoff of 350 eV, with Gaussian smearing of 0.2 eV, and energies are taken to zero width. It was relaxed on 3×3×1 k-points, and its energy is on 7×7×2. Each final structure was run with and without spin, on the coarser mesh, and the lower state kept. PBEsol and RPBE repeated the main sites as single points on r²SCAN's structures, at 350 and 350 eV. The structures were scaled by 0.997 for PBEsol and 1.012 for RPBE, which brings the pure host to that functional's own volume. There is no spin–orbit coupling, and no vibration or temperature. Neighbours are listed out to 3.52 Å, or to 1.22 times the nearest one's distance if that is more. The clean fault's and the perfect crystal's values are from smaller cells, with their own meshes and cutoffs.", "known_errors": "These segregation energies haven't been checked against measurements. Wider or longer cells, or denser k-meshes, moved the energies of ten substitutional solutes in nonmagnetic elemental metals by 0.005 eV (5%) on average, and at most by 0.02. Larger cells weren't tried in compounds. A search with three times the starts and no symmetry changed one of 13 cases drawn at random, none of them an interstitial, by over 0.01 eV. That was Ni in TiN, by 0.06, which can leave its site in several directions. A metal's expansion is an estimate, corrected by the finer mesh's stress and a guessed stiffness, and can differ by 0.05 Å from its relaxed structure's. Any checks and tests that are quoted were made in another program, our DFT code, on like cells. On six nonmagnetic solutes in metals, the two programs' segregation energies differed on average by 0.005 eV (6%) in r²SCAN, and 0.006 (9%) in PBEsol and RPBE.", "segregation_energy_on_the_site_nearest_the_fault's_middle_eV": {"r2SCAN": -0.156, "PBEsol": -0.118, "RPBE": -0.106}, "agreement": "The methods agree on the sign. They span 0.05, or 39% of their mean size.", "sites": [{"height_ang": 0.0, "segregation_energy_eV": {"r2SCAN": -0.156, "PBEsol": -0.118, "RPBE": -0.106}, "r2SCAN": {"without_the_guest": {"neighbours_ang": "6 Al at 2.877, 6 Al at 2.891"}, "neighbours_ang": "6 Al at 2.814, 6 Al at 2.837", "move_off_the_site_ang": 0.0, "bader_charge_e": 0.2, "segregation_on_the_coarser_mesh_eV": -0.143}}, {"height_ang": -2.33, "segregation_energy_eV": {"r2SCAN": -0.156, "PBEsol": -0.169, "RPBE": -0.148}, "r2SCAN": {"without_the_guest": {"neighbours_ang": "6 Al at 2.889, 3 Al at 2.898, 3 Al at 2.913"}, "neighbours_ang": "3 Al at 2.801, 6 Al at 2.845, 3 Al at 2.889", "move_off_the_site_ang": 0.09, "bader_charge_e": 0.1, "segregation_on_the_coarser_mesh_eV": -0.184}}, {"height_ang": -4.69, "segregation_energy_eV": {"r2SCAN": 0.014}, "r2SCAN": {"without_the_guest": {"neighbours_ang": "3 Al at 2.878, 6 Al at 2.889, 3 Al at 2.896"}, "neighbours_ang": "3 Al at 2.831, 6 Al at 2.839, 3 Al at 2.846", "move_off_the_site_ang": 0.0, "bader_charge_e": 0.2, "segregation_on_the_coarser_mesh_eV": 0.026}}, {"height_ang": -7.06, "role": "the reference", "stands_at_eV": 0.0, "r2SCAN": {"without_the_guest": {"neighbours_ang": "9 Al at 2.888, 3 Al at 2.892"}, "neighbours_ang": "3 Al at 2.830, 6 Al at 2.840, 3 Al at 2.851", "move_off_the_site_ang": 0.02, "bader_charge_e": 0.2}}], "clean_fault_r2SCAN": {"energy_mJ_per_m2": 70.6, "expansion_along_the_normal_ang": -0.05, "volume_for_each_site_ang3": 17.01}, "perfect_crystal_r2SCAN": {"space_group": "Pm-3m (221)", "unstrained_cell_to_which_the_indices_refer": {"a_ang": 4.086, "b_ang": 4.086, "c_ang": 4.086, "alpha": 90.0, "beta": 90.0, "gamma": 90.0}, "bulk_modulus_at_fixed_shape_and_sites_GPa": 94}, "structures_r2SCAN": {"about": "The atoms are those nearest the guest, in Å from it, with z along the fault's normal.", "cell_ang": [[8.668, -5.004, 0.0], [0.0, 10.009, 0.0], [0.0, 0.0, 32.944]], "at_a_height_of_0.0_ang": ["Al 0.000 0.000 0.000", "Al -1.415 -0.817 -2.291", "Al 0.000 1.634 -2.291", "Al 1.415 -0.817 -2.291", "Al 1.415 -0.817 2.291", "Al 0.000 1.634 2.291", "Al -1.415 -0.817 2.291", "Al 1.371 2.484 0.000", "Al 2.836 -0.055 0.000", "Al -1.466 -2.429 0.000", "Al 1.466 -2.429 0.000", "Al -2.836 -0.055 0.000", "Al -1.371 2.484 0.000", "Sc 2.926 1.689 -2.331", "Sc 2.926 1.689 2.331", "Sc 0.000 -3.378 -2.331", "Sc 0.000 -3.378 2.331", "Sc -2.926 1.689 -2.331", "Sc -2.926 1.689 2.331", "Al -4.216 -2.434 0.000", "Al 0.000 4.869 0.000", "Al 4.216 -2.434 0.000", "Al 1.450 0.837 -4.677", "Al 0.000 -1.674 -4.677", "Al -1.450 0.837 -4.677", "Al -1.450 0.837 4.677", "Al 0.000 -1.674 4.677", "Al 1.450 0.837 4.677", "Al 4.323 -0.821 -2.334", "Al -2.873 -3.333 -2.334"], "at_the_reference": ["Al 0.000 0.000 0.000", "Al 1.423 0.821 2.305", "Al 0.000 -1.643 2.305", "Al -1.423 0.821 2.305", "Al 2.840 -0.001 -0.016", "Al 1.419 2.460 -0.016", "Al 1.420 -2.459 -0.016", "Al -1.420 -2.459 -0.016", "Al -1.419 2.460 -0.016", "Al -2.840 -0.001 -0.016", "Al -1.420 -0.820 -2.333", "Al 0.000 1.640 -2.333", "Al 1.420 -0.820 -2.333", "Sc -2.919 -1.685 2.363", "Sc 2.919 -1.685 2.363", "Sc 0.000 3.370 2.363", "Sc 2.920 1.686 -2.391", "Sc 0.000 -3.372 -2.391", "Sc -2.920 1.686 -2.391", "Al -1.448 -0.836 4.680", "Al 0.000 1.672 4.680", "Al 1.448 -0.836 4.680", "Al -1.453 -4.160 2.339", "Al -2.877 3.338 2.339", "Al 4.329 0.822 2.339", "Al -4.329 0.822 2.339", "Al 2.877 3.338 2.339", "Al 1.453 -4.160 2.339", "Al 4.325 -0.824 -2.375", "Al -2.876 -3.334 -2.375"]}, "run_times": ["r²SCAN relaxation of the perfect crystal, in VASP (4 atoms): 449 s on 16 vCPUs (AMD EPYC).", "a search of a boundary's structures on the learned potential PET-MAD (56 atoms): 53 s on 16 vCPUs (AMD EPYC).", "r²SCAN relaxation of a fault, with single points of it and of the perfect crystal, in VASP (56 atoms): 11,438 s on 32 vCPUs (AMD EPYC).", "a search of a guest's sites and forms on the learned potential PET-MAD (168 atoms): 50 s on 16 vCPUs (Intel Xeon).", "r²SCAN runs of the wide cell without a guest, in VASP, 2 runs (168 atoms): 2,619 to 6,261 s each on 32 vCPUs (AMD EPYC).", "r²SCAN relaxation and single point of a guest at one site, in VASP, 4 runs (168 atoms): 6,475 to 7,892 s each on 32 vCPUs (AMD EPYC).", "PBEsol search for the perfect crystal's volume, in VASP (4 atoms): 79 s on 16 vCPUs (AMD EPYC).", "PBEsol single points on r²SCAN's structures, in VASP, 3 runs (168 atoms): 2,167 to 3,044 s each on 32 vCPUs (AMD EPYC).", "RPBE search for the perfect crystal's volume, in VASP (4 atoms): 104 s on 16 vCPUs (AMD EPYC).", "RPBE single points on r²SCAN's structures, in VASP, 3 runs (168 atoms): 1,592 to 5,078 s each on 32 vCPUs (AMD EPYC)."]}